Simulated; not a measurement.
{"material": "amorphous Si₇₇Sr₁₄Mg₉ oxynitride with 14% N", "family": "silicate, aluminate and oxynitride glasses", "design": {"Al": 0, "Mg": 9, "Sr": 14, "La": 0, "Y": 0, "Sc": 0, "Ta": 0, "Ti": 0, "nitrogen": 14}, "nominal_atomic_percent": {"Si": 29.01, "Sr": 5.28, "Mg": 3.39, "O": 53.6, "N": 8.72}, "method": "One small cell of this glass, which a learned potential quenched from the melt. r²SCAN in the DFT code relaxed the atoms without spin, in a cell whose volume the potential had set, and HSE06 was run on the result. A gap lies between a cell's highest filled and lowest empty levels at Γ, so tail and defect states count. The formation energy is from the elements' crystals and O₂ and N₂ molecules, with no correction. The quench is many orders of magnitude faster than any real melt's, and the glass has no hydrogen or pores, so a deposited film may be denser or lighter. This composition may crystallise, unmix or lose nitrogen when it is really melted.", "check_against_measurements": "None of these values has been checked against measurements.", "atoms_in_the_cell": {"Mg": 3, "N": 6, "O": 42, "Si": 22, "Sr": 4}, "shows_crystalline_order": false, "formation_energy_ev_per_atom": -2.697, "r2scan_gap_ev": 4.177, "hse06_gap_ev": 5.191, "relaxation": {"converged": true, "steps": 7, "energy_change_ev": -0.096, "largest_force_left_ev_per_angstrom": 0.035}, "structure_from_the_learned_potential": {"cubic_cell_side_angstrom": 10.238, "positions_angstrom": {"Mg": [[9.661, 0.517, 3.229], [8.299, 8.198, 8.165], [2.891, 0.154, 4.952]], "N": [[7.219, 8.841, 6.5], [6.761, 2.681, 3.916], [3.315, 0.506, 8.891], [8.676, 6.167, 7.801], [4.448, 3.936, 2.773], [2.792, 5.699, 9.232]], "O": [[8.75, 9.464, 4.196], [0.171, 5.627, 10.035], [8.535, 4.533, 5.525], [7.454, 0.707, 0.975], [4.236, 1.848, 4.943], [9.809, 1.857, 6.788], [2.137, 1.477, 6.571], [3.343, 3.238, 8.048], [3.424, 9.655, 3.029], [5.106, 1.255, 2.271], [5.611, 3.877, 6.005], [5.845, 9.892, 9.252], [1.676, 7.697, 0.753], [4.168, 8.076, 8.809], [0.594, 6.279, 6.148], [9.268, 3.629, 8.7], [5.707, 9.089, 1.639], [10.061, 0.201, 1.336], [3.83, 6.284, 6.829], [0.949, 3.397, 5.139], [0.821, 5.52, 3.646], [9.112, 0.969, 9.145], [3.256, 3.313, 0.39], [5.712, 5.876, 1.383], [8.542, 6.997, 5.181], [9.842, 8.698, 6.663], [7.792, 5.233, 10.138], [5.294, 4.518, 9.392], [2.428, 5.427, 1.53], [6.48, 1.238, 6.188], [1.688, 3.198, 2.624], [1.923, 8.575, 5.321], [5.706, 9.683, 4.321], [1.795, 7.804, 7.874], [6.917, 5.237, 3.576], [6.508, 3.339, 1.23], [4.667, 9.664, 6.764], [4.56, 6.389, 3.906], [1.163, 2.099, 8.913], [8.092, 8.957, 10.091], [9.257, 3.504, 3.289], [0.869, 0.912, 4.447]], "Si": [[8.864, 0.203, 0.289], [3.194, 6.952, 8.126], [1.668, 6.188, 0.232], [9.083, 5.202, 9.139], [3.684, 4.234, 9.317], [0.577, 3.987, 3.609], [4.442, 9.644, 8.41], [6.354, 4.737, 0.385], [9.22, 5.895, 6.208], [7.876, 3.987, 4.098], [1.043, 7.867, 6.442], [5.381, 5.442, 2.928], [5.708, 2.418, 5.335], [2.959, 3.927, 1.877], [2.579, 1.76, 8.153], [5.719, 2.724, 2.534], [5.002, 9.971, 2.874], [6.595, 9.655, 0.403], [9.868, 2.185, 8.387], [8.576, 8.622, 5.499], [6.075, 9.923, 5.928], [0.783, 1.876, 5.71]], "Sr": [[3.262, 4.299, 5.572], [2.336, 7.322, 3.258], [2.203, 10.03, 0.772], [6.088, 6.308, 6.001]]}}, "structure_relaxed_by_dft": {"cubic_cell_side_angstrom": 10.238, "positions_angstrom": {"Mg": [[9.617, 0.555, 3.252], [8.333, 8.211, 8.164], [2.912, 0.161, 4.97]], "N": [[7.223, 8.858, 6.52], [6.774, 2.668, 3.917], [3.285, 0.469, 8.897], [8.684, 6.152, 7.793], [4.454, 3.959, 2.785], [2.796, 5.69, 9.24]], "O": [[8.716, 9.495, 4.204], [0.167, 5.618, 10.024], [8.561, 4.539, 5.492], [7.441, 0.735, 0.984], [4.249, 1.844, 4.933], [9.808, 1.826, 6.783], [2.141, 1.448, 6.571], [3.346, 3.213, 8.057], [3.431, 9.67, 3.042], [5.097, 1.269, 2.264], [5.589, 3.902, 5.976], [5.817, 9.885, 9.284], [1.664, 7.694, 0.725], [4.162, 8.061, 8.8], [0.582, 6.3, 6.141], [9.267, 3.604, 8.699], [5.707, 9.111, 1.669], [10.036, 0.241, 1.353], [3.816, 6.291, 6.818], [0.948, 3.352, 5.142], [0.916, 5.477, 3.683], [9.106, 0.941, 9.134], [3.259, 3.32, 0.396], [5.7, 5.873, 1.343], [8.521, 7.019, 5.188], [9.838, 8.695, 6.657], [7.79, 5.213, 10.13], [5.297, 4.499, 9.368], [2.392, 5.418, 1.539], [6.487, 1.279, 6.211], [1.716, 3.164, 2.626], [1.941, 8.58, 5.329], [5.722, 9.725, 4.343], [1.789, 7.797, 7.877], [6.94, 5.224, 3.529], [6.493, 3.34, 1.226], [4.679, 9.69, 6.777], [4.603, 6.437, 3.865], [1.156, 2.075, 8.905], [8.076, 8.983, 10.113], [9.286, 3.488, 3.268], [0.853, 0.872, 4.455]], "Si": [[8.841, 0.227, 0.31], [3.178, 6.938, 8.12], [1.66, 6.172, 0.233], [9.082, 5.181, 9.129], [3.686, 4.222, 9.314], [0.611, 3.957, 3.615], [4.433, 9.626, 8.411], [6.343, 4.723, 0.365], [9.216, 5.91, 6.186], [7.896, 3.986, 4.07], [1.044, 7.872, 6.439], [5.403, 5.466, 2.902], [5.705, 2.435, 5.341], [2.964, 3.936, 1.881], [2.578, 1.74, 8.154], [5.718, 2.735, 2.544], [5.006, 10.0, 2.91], [6.577, 9.683, 0.432], [9.864, 2.162, 8.377], [8.564, 8.641, 5.504], [6.095, 9.961, 5.957], [0.786, 1.836, 5.714]], "Sr": [[3.255, 4.292, 5.561], [2.351, 7.321, 3.25], [2.179, 10.032, 0.77], [6.078, 6.309, 5.999]]}}, "run_times": ["a learned potential's quench at 7 K/ps in LAMMPS, 4 melts to a run, 4 runs (398 to 401 atoms): 4,617 to 4,761 s each on 4 vCPUs (AMD EPYC).", "a learned potential's quench of 6 small cells in LAMMPS (77 atoms): 247 s on 4 vCPUs (AMD EPYC).", "r²SCAN relaxation, 6 runs (77 to 82 atoms): 56 to 73 s each on 16 vCPUs (Intel Xeon).", "r²SCAN single point, 6 runs (77 to 82 atoms): 7 to 16 s each on 16 vCPUs (AMD EPYC, Intel Xeon).", "HSE06 single point, 6 runs (77 to 82 atoms): 19 to 63 s each on 16 vCPUs (Intel Xeon)."]}